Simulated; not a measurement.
{"formula": "Ba3ScBi3", "space_group": "P2_1/c", "property": "band gap", "method": {"name": "HSE06, without phonons or spin–orbit coupling, but for the values that name the coupling", "program": "dft", "known_error": "In our tests on 56 compounds of Tl, Pb or Bi, HSE06 without spin–orbit coupling missed the measured gap by 0.5 eV on average, and was usually too wide."}, "notes": ["HSE06's band edges were sought on its k-mesh, at points where the ground state's bands lie at or near their edges, and where its own levels pointed to a narrower gap. So a place that symmetry doesn't fix is usually taken from those bands, and is only rough.", "The change that spin–orbit coupling makes to the gap is from HSE06 made self-consistent with it.", "HSE06's band edges weren't searched for again with the coupling, so its gap with that may really be narrower.", "In our tests on 16 gaps under 4 eV, HSE06 with the coupling was 0.2 eV narrower than measured on average, and it can be 1 eV narrower in an ionic crystal.", "Coordinates of k are in the reciprocal axes of the conventional cell."], "caution": "The crystal's structure or ground state is in some doubt; see the notes after the results.", "values": {"band_gap_eV": 1.48, "gap_type": "indirect", "valence_top_at": "near k = (0, 0.37, 0)", "conduction_bottom_at": "Γ", "least_direct_gap_eV": 1.53, "least_direct_gap_at": "near k = (0.2, 0.42, −0.02)", "band_gap_with_spin_orbit_eV": 1.25, "least_direct_gap_with_spin_orbit_eV": 1.28}, "structure": {"cell": {"a": 9.885, "b": 8.745, "c": 13.877, "beta": 99.38}, "sites": [["Ba", "4e", 0.0954, 0.2365, 0.0834], ["Ba", "4e", 0.2171, 0.7378, 0.2239], ["Ba", "4e", 0.4024, 0.1798, 0.8819], ["Sc", "4e", 0.3231, 0.5803, 0.9624], ["Bi", "4e", 0.1034, 0.0746, 0.3406], ["Bi", "4e", 0.2458, 0.6091, 0.4938], ["Bi", "4e", 0.4373, 0.0807, 0.6401]], "relaxed_in": "r²SCAN+rVV10", "starting_structure": "a guess, made by putting other elements into another crystal's structure, and relaxing or resizing it with learned potentials"}, "ground_state": {"method": "r²SCAN+rVV10", "program": "dft", "energy_above_hull_meV_per_atom": 0, "band_gap_eV": 1.2, "band_gap_with_spin_orbit_eV": 0.99, "magnetic_order": "none"}, "notes_on_the_results": {"notes": ["At their nearest, the two edges' k-points lie 0.26 Å⁻¹ apart.", "The remaining notes are on the crystal's structure and ground state.", "The ground state's band edges weren't searched for again with spin–orbit coupling, so its gap with that may be too wide."]}, "run_times": {"this_property": ["HSE06 single point with band energies, 2 runs (28 atoms, 4 k-points): 37 s (bands at 2 k-points) and 48 s (bands at 7 k-points) on 32 vCPUs (AMD EPYC).", "HSE06+SOC single point with band energies (28 atoms, 4 k-points, bands at 2 k-points): 3.4 min on 32 vCPUs (AMD EPYC).", "Together these used 2.5 vCPU-hours."]}}